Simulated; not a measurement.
{"subject": "Diffusion of Sn along the coincidence interface of Cu(111) with β-Si3N4(0001)", "series": ["Solutes and the host's own atoms diffusing along the coincidence interface of Cu(111) with β-Si3N4(0001), in which the moving element changes", "Diffusion of Sn along interfaces of Cu (fcc), in which the liner or cap changes"], "method": "Plane-wave PAW r²SCAN, at a cutoff of 510 eV, with no spin–orbit coupling, zero-point energy, tunnelling or entropy. The periodic cell has 116 sites and one defect, 7.6 Å from its images. Its size is fixed, as are the atoms at its second interface, 14.0 Å away through the Cu and 11.9 Å on the other side. The perfect crystal's cell has 108 sites, and meshes that are about as dense. A learned potential proposed the defect's forms and the hops between them, some of several atoms at once, from 4.5 Å into the Cu, where heights are negative, to 1.0 Å beyond the interface. The guest wasn't tried on the sites of the Si3N4 or inside that, where it may lie lower. An optimiser of ours then relaxed on r²SCAN's forces the forms that might be lowest, and the forms and saddles of the lowest routes, aiming at 0.03 eV/Å, on 6 k-points and with a Gaussian smearing of 0.25 eV. Those runs had no spin. It passed by those of the host's hops that the potential, corrected by the case's DFT results, put about 0.3 eV or more under their route's top. For some lesser hop it found only a path that stays under the route's top, and no saddle. Hops in which atoms pass from site to site in a ring round the cell were left out. Each relaxed hop was traced from end to end, in steps that move no atom by more than about 1 Å, so a short one may have no points but its ends and its top. No frequencies were calculated. Each energy is a single point on 42 k-points, with a search for lower electronic states, extrapolated from a smearing of 0.15 eV. There the program solves a few k-points and interpolates to the rest, and the search's trials take a coarser mesh. The other methods are such single points on r²SCAN's deciding structures, on 42 k-points, scaled to their own volume of Cu: PBEsol (480 eV, lengths × 0.9964) and RPBE (480 eV, lengths × 1.0269). Lengths, charges and moments are r²SCAN's. A route is a chain of hops that carries Sn on without end, at least partly along the named direction, and its migration barrier is its highest point over that defect's lowest form. A guest and its vacancy or extra atom travel together, within about half the cell's width, so routes on which they part are left out. Each activation energy counts from the lowest state in its own cell, so where the interface binds the mover it can have a higher one than the crystal and still carry more. An activation energy adds the cost of forming that defect from the lowest state of Sn in the same cell, with the host's atoms taken from or given to the perfect crystal.", "known_errors": "In random cases without a gap, a second search, twice as hard and on another potential, changed the easiest direction's value by 0.03 eV on average (2% of the mean value), and by over 0.1 eV in 4 of 32, and the other direction's by 0.02 eV on average (1% of the mean value), and by over 0.1 eV in 3 of 32. In tests, mostly of metals' grain boundaries, a new search in a cell of about twice the area changed the easiest direction's value by 0.15 eV on average (8% of the mean value), and by over 0.1 eV in 7 of 12, and the other direction's by 0.13 eV on average (6% of the mean value), and by over 0.1 eV in 3 of 11. One ordered boundary or interface at 0 K isn't a real one, which is more disordered and has many routes.", "lab_check": "This sort missed its lab check, of activation energies along wires' interfaces. Differences between liners or caps were off by 0.39 eV, or 128% of their measured size. Real liners and caps are often amorphous, and ours are crystals.", "clean_interface": {"method": "r²SCAN", "surface_cells_of_wire_and_partner": [9, 1], "angle_between_their_shortest_lattice_vectors_deg": 0.0, "wire_strain_percent": 0, "partner_principal_strains_percent": [-0.3, -0.3], "wire_thickness_A": 14.0, "partner_thickness_A": 11.8, "wire_atoms_in_a_full_layer": 9, "wire_atoms_added_at_the_interface": -3, "wires_outer_layers": [{"atoms": 6, "spacing_from_the_partners_first_layer_A": 1.36}], "pairs_across_the_interface": {"Cu-N": {"shortest_A": 2.0, "within_2.44_A": {"pairs_per_nm2": 12.0, "mean_A": 2.01}}, "Cu-Si": {"shortest_A": 2.43, "within_2.92_A": {"pairs_per_nm2": 12.0, "mean_A": 2.51}}}, "work_of_parting_one_layer_within_the_wire_J_m2": 2.68, "found_by": "learned potentials' searches over translations and the number of the wire's atoms, with the lowest forms relaxed in r²SCAN. The orientation and termination were chosen, and the interface was kept sharp."}, "doubts": ["Some of these results are doubtful; see the notes after them."], "in_the_perfect_crystal": [{"defect": "Sn on a site", "searched": {"PET-MAD": {"starts": 5, "forms": 1}, "r²SCAN": {"forms": 1}}, "forms": [{"form": "A", "Sn": {"neighbours_A": {"Cu": [2.61, 2.61, 2.61, 2.61, 2.62, 2.62, 2.62, 2.62, 2.62, 2.62, 2.62, 2.62]}, "next_atom_beyond_those_A": 3.59, "Voronoi_volume_A3": 12.7, "from_the_nearest_Cu_site_A": 0.0, "Bader_charge_e": 0.35}, "over_the_lowest_form_eV": {"r²SCAN": 0.0}}], "lowest_form_over_the_lowest_state_of_Sn_here_eV": {"r²SCAN": 0.0, "PBEsol": 0.0, "RPBE": 0.0}}, {"defect": "Sn in place of Cu, with one Cu vacancy", "searched": {"PET-MAD": {"starts": 20, "forms": 6, "paths": 10}, "r²SCAN": {"forms": 2, "paths": 2, "further_tops_looked_at": 1}}, "forms": [{"form": "A", "Sn": {"neighbours_A": {"Cu": [2.56, 2.56, 2.56, 2.56, 2.61, 2.61, 2.68, 2.68, 2.68, 2.68, 2.74]}, "next_atom_beyond_those_A": 3.41, "Voronoi_volume_A3": 14.0, "from_the_nearest_Cu_site_A": 0.2, "Bader_charge_e": 0.36}, "emptiest_Cu_site_before_it_was_emptied": {"neighbours_A": {"Cu": [2.53, 2.53, 2.53, 2.53, 2.53, 2.53, 2.53, 2.53, 2.53, 2.53, 2.53, 2.53]}, "next_atom_beyond_those_A": 3.58, "Voronoi_volume_A3": 11.4}, "nearest_atom_to_that_site_now_A": 2.33, "Sn_to_that_A": 2.33, "over_the_lowest_form_eV": {"r²SCAN": 0.0}}, {"form": "B", "Sn": {"neighbours_A": {"Cu": [2.61, 2.61, 2.61, 2.61, 2.61, 2.62, 2.62, 2.62, 2.63, 2.63, 2.63, 2.63]}, "next_atom_beyond_those_A": 3.57, "Voronoi_volume_A3": 12.7, "from_the_nearest_Cu_site_A": 0.02, "Bader_charge_e": 0.35}, "emptiest_Cu_site_before_it_was_emptied": {"neighbours_A": {"Cu": [2.53, 2.53, 2.53, 2.53, 2.53, 2.53, 2.53, 2.53, 2.53, 2.53, 2.53, 2.53]}, "next_atom_beyond_those_A": 3.58, "Voronoi_volume_A3": 11.4}, "nearest_atom_to_that_site_now_A": 2.43, "Sn_to_that_A": 4.36, "over_the_lowest_form_eV": {"r²SCAN": 0.33}}], "lowest_form_over_the_lowest_state_of_Sn_here_eV": {"r²SCAN": 0.82, "PBEsol": 0.91, "RPBE": 0.72}, "main_hops": [{"hop": 1, "between_forms": ["A", "A"], "atoms_that_move_A": [["Sn", 2.13]], "Sn_at_the_top": {"neighbours_A": {"Cu": [2.45, 2.45, 2.45, 2.45, 2.79, 2.79, 2.79, 2.79]}, "next_atom_beyond_those_A": 3.32, "Voronoi_volume_A3": 15.6, "Bader_charge_e": 0.43}, "top_over_its_two_ends_eV": {"r²SCAN": [0.51, 0.51]}, "top_over_the_lowest_form_eV": {"r²SCAN": 0.51}}, {"hop": 2, "between_forms": ["A", "B"], "atoms_that_move_A": [["Cu", 2.42]], "Cu_at_the_top": {"neighbours_A": {"Cu": [2.33, 2.34, 2.35, 2.35]}, "next_atom_beyond_those_A": 2.73, "Voronoi_volume_A3": 14.5, "Bader_charge_e": 0.07}, "top_over_its_two_ends_eV": {"r²SCAN": [0.86, 0.52]}, "top_over_the_lowest_form_eV": {"r²SCAN": 0.86}}], "lowest_route_in_any_direction": {"hops_in_a_repeat": 7, "repeat_A": 2.53, "highest_hop": 2, "migration_barrier_eV": {"r²SCAN": 0.86, "PBEsol": 0.86, "RPBE": 0.73}}}, {"defect": "Sn as an interstitial, or on a site beside an interstitial Cu atom", "not_calculated": "The learned potential put this defect's forms, and any routes that it found, over 1 eV above another's."}], "at_the_interface": [{"defect": "Sn on a site", "searched": {"PET-MAD": {"starts": 21, "forms": 5}, "r²SCAN": {"forms": 1}}, "forms": [{"form": "A", "Sn": {"height_A": -2.55, "neighbours_A": {"Cu": [2.55, 2.56, 2.58, 2.58, 2.58, 2.62, 2.65, 2.72, 2.72, 2.74]}, "next_atom_beyond_those_A": 3.39, "Voronoi_volume_A3": 14.7, "from_the_nearest_Cu_site_A": 0.22, "Bader_charge_e": 0.38}, "over_the_lowest_form_eV": {"r²SCAN": 0.0}}], "lowest_form_over_the_lowest_state_of_Sn_here_eV": {"r²SCAN": 0.0, "PBEsol": 0.0, "RPBE": 0.0}}, {"defect": "Sn in place of Cu, with one Cu vacancy", "searched": {"PET-MAD": {"starts": 102, "forms": 72, "paths": 304}, "r²SCAN": {"forms": 12, "paths": 8, "further_tops_looked_at": 15}}, "forms": [{"form": "A", "Sn": {"height_A": -2.1, "neighbours_A": {"Cu": [2.61, 2.61, 2.63, 2.66, 2.67, 2.68, 2.78, 3.01, 3.07, 3.09], "Si": [3.11], "N": [3.15]}, "next_atom_beyond_those_A": 3.38, "Voronoi_volume_A3": 16.7, "from_the_nearest_Cu_site_A": 0.68, "Bader_charge_e": 0.43}, "emptiest_Cu_site_before_it_was_emptied": {"height_A": -0.68, "neighbours_A": {"N": [2.01]}, "next_atom_beyond_those_A": 2.46, "Voronoi_volume_A3": 12.8}, "nearest_atom_to_that_site_now_A": 1.9, "Sn_to_that_A": 1.9, "over_the_lowest_form_eV": {"r²SCAN": 0.0}}, {"form": "B", "Sn": {"height_A": -1.89, "neighbours_A": {"Cu": [2.57, 2.63, 2.64, 2.66, 2.71, 2.72, 2.77, 2.88, 3.16], "Si": [2.79], "N": [3.21]}, "next_atom_beyond_those_A": 3.26, "Voronoi_volume_A3": 16.2, "from_the_nearest_Cu_site_A": 0.9, "Bader_charge_e": 0.32}, "emptiest_Cu_site_before_it_was_emptied": {"height_A": -0.68, "neighbours_A": {"N": [2.0]}, "next_atom_beyond_those_A": 2.41, "Voronoi_volume_A3": 12.2}, "nearest_atom_to_that_site_now_A": 1.63, "Sn_to_that_A": 1.63, "over_the_lowest_form_eV": {"r²SCAN": 0.41}}, {"form": "C", "Sn": {"height_A": -2.65, "neighbours_A": {"Cu": [2.48, 2.56, 2.58, 2.59, 2.62, 2.62, 2.64, 2.64, 2.7, 2.71]}, "next_atom_beyond_those_A": 3.45, "Voronoi_volume_A3": 14.6, "from_the_nearest_Cu_site_A": 0.05, "Bader_charge_e": 0.35}, "emptiest_Cu_site_before_it_was_emptied": {"height_A": -2.68, "neighbours_A": {"Cu": [2.41, 2.51, 2.51, 2.53, 2.54, 2.55, 2.55, 2.56, 2.56, 2.56, 2.56]}, "next_atom_beyond_those_A": 3.48, "Voronoi_volume_A3": 12.3}, "nearest_atom_to_that_site_now_A": 2.35, "Sn_to_that_A": 2.53, "over_the_lowest_form_eV": {"r²SCAN": 0.82}}, {"form": "D", "Sn": {"height_A": -2.62, "neighbours_A": {"Cu": [2.49, 2.58, 2.58, 2.6, 2.62, 2.62, 2.66, 2.67, 2.68, 2.69]}, "next_atom_beyond_those_A": 3.39, "Voronoi_volume_A3": 14.6, "from_the_nearest_Cu_site_A": 0.11, "Bader_charge_e": 0.34}, "emptiest_Cu_site_before_it_was_emptied": {"height_A": -2.68, "neighbours_A": {"Cu": [2.41, 2.51, 2.51, 2.53, 2.54, 2.55, 2.55, 2.56, 2.56, 2.56, 2.56]}, "next_atom_beyond_those_A": 3.48, "Voronoi_volume_A3": 12.3}, "nearest_atom_to_that_site_now_A": 2.26, "Sn_to_that_A": 2.64, "over_the_lowest_form_eV": {"r²SCAN": 0.88}}], "lowest_form_over_the_lowest_state_of_Sn_here_eV": {"r²SCAN": 0.26, "PBEsol": 0.32, "RPBE": 0.21}, "main_hops": [{"hop": 1, "between_forms": ["C", "D"], "atoms_that_move_A": [["Sn", 2.61]], "Sn_at_the_top": {"height_A": -2.75, "neighbours_A": {"Cu": [2.42, 2.46, 2.55, 2.56, 2.69, 2.69, 2.81, 2.87]}, "next_atom_beyond_those_A": 3.1, "Voronoi_volume_A3": 15.5, "Bader_charge_e": 0.36}, "top_over_its_two_ends_eV": {"r²SCAN": [0.31, 0.26]}, "top_over_the_lowest_form_eV": {"r²SCAN": 1.14}}, {"hop": 2, "between_forms": ["D", "B"], "atoms_that_move_A": [["Cu", 2.55], ["Sn", 0.84]], "Sn_at_the_top": {"height_A": -2.35, "neighbours_A": {"Cu": [2.54, 2.56, 2.61, 2.63, 2.65, 2.68, 2.7, 2.79, 2.8, 2.84, 2.96]}, "next_atom_beyond_those_A": 3.19, "Voronoi_volume_A3": 14.6, "Bader_charge_e": 0.27}, "top_over_its_two_ends_eV": {"r²SCAN": [0.52, 0.99]}, "top_over_the_lowest_form_eV": {"r²SCAN": 1.4}}], "lowest_route_along_[-101]": {"highest_hop": 2, "migration_barrier_eV": {"r²SCAN": 1.4, "PBEsol": 1.42, "RPBE": 1.29}}, "lowest_route_along_[1-21]": {"highest_hop": 2, "migration_barrier_eV": {"r²SCAN": 1.4, "PBEsol": 1.42, "RPBE": 1.29}}}, {"defect": "Sn as an interstitial, or on a site beside an interstitial Cu atom", "searched": {"PET-MAD": {"starts": 177, "forms": 40, "paths": 316}, "r²SCAN": {"forms": 11, "paths": 6, "further_tops_looked_at": 6}}, "forms": [{"form": "A", "Sn": {"height_A": -2.6, "neighbours_A": {"Cu": [2.58, 2.59, 2.59, 2.6, 2.6, 2.62, 2.66, 2.7, 2.73, 2.73, 2.76]}, "next_atom_beyond_those_A": 3.37, "Voronoi_volume_A3": 14.3, "from_the_nearest_Cu_site_A": 0.19, "Bader_charge_e": 0.37}, "Cu_atom_farthest_off_a_site": {"height_A": -1.2, "neighbours_A": {"N": [2.08], "Si": [2.22], "Cu": [2.28, 2.35, 2.47, 2.48, 2.65, 2.67]}, "next_atom_beyond_those_A": 2.73, "Voronoi_volume_A3": 11.9, "from_the_nearest_Cu_site_A": 1.86}, "Sn_to_that_A": 2.73, "host_atoms_well_off_their_sites": 1, "over_the_lowest_form_eV": {"r²SCAN": 0.0}}, {"form": "B", "Sn": {"height_A": -2.59, "neighbours_A": {"Cu": [2.51, 2.56, 2.56, 2.56, 2.61, 2.64, 2.67, 2.68, 2.69, 2.75, 2.78]}, "next_atom_beyond_those_A": 3.27, "Voronoi_volume_A3": 13.8, "from_the_nearest_Cu_site_A": 0.22, "Bader_charge_e": 0.37}, "Cu_atom_farthest_off_a_site": {"height_A": -1.2, "neighbours_A": {"N": [2.03], "Cu": [2.26, 2.32, 2.5, 2.56, 2.66], "Si": [2.26]}, "next_atom_beyond_those_A": 2.71, "Voronoi_volume_A3": 12.2, "from_the_nearest_Cu_site_A": 1.85}, "Sn_to_that_A": 3.68, "host_atoms_well_off_their_sites": 1, "over_the_lowest_form_eV": {"r²SCAN": 0.1}}, {"form": "C", "Sn": {"height_A": -0.82, "neighbours_A": {"N": [2.2], "Cu": [2.53, 2.57, 2.59, 2.63, 2.65, 2.79, 2.83], "Si": [2.84]}, "next_atom_beyond_those_A": 2.96, "Voronoi_volume_A3": 14.4, "from_the_nearest_Cu_site_A": 0.17, "Bader_charge_e": 0.69}, "Cu_atom_farthest_off_a_site": {"height_A": -1.19, "neighbours_A": {"N": [1.96], "Cu": [2.32, 2.33, 2.39, 2.63, 2.67], "Si": [2.61, 2.63]}, "next_atom_beyond_those_A": 2.74, "Voronoi_volume_A3": 12.9, "from_the_nearest_Cu_site_A": 2.09}, "Sn_to_that_A": 2.96, "host_atoms_well_off_their_sites": 1, "over_the_lowest_form_eV": {"r²SCAN": 0.25}}], "lowest_form_over_the_lowest_state_of_Sn_here_eV": {"r²SCAN": 0.64, "PBEsol": 0.66, "RPBE": 0.4}, "main_hops": [{"hop": 1, "between_forms": ["B", "one that isn't listed"], "atoms_that_move_A": [["Cu", 2.74], ["Cu", 2.44], ["Sn", 2.36], ["Cu", 0.8]], "Sn_at_the_top": {"height_A": -0.82, "neighbours_A": {"N": [2.25], "Cu": [2.47, 2.54, 2.6, 2.65, 2.69, 2.71, 2.8], "Si": [2.53]}, "next_atom_beyond_those_A": 3.18, "Voronoi_volume_A3": 14.4, "Bader_charge_e": 0.54}, "top_over_the_lowest_form_eV": {"r²SCAN": 1.71}}, {"hop": 2, "between_forms": ["C", "C"], "atoms_that_move_A": [["Cu", 2.73], ["Cu", 2.7], ["Sn", 2.58]], "Sn_at_the_top": {"height_A": -0.58, "neighbours_A": {"Cu": [2.56, 2.63, 2.66, 2.67, 2.83, 2.85, 2.9], "N": [2.64, 2.65, 2.71], "Si": [3.13]}, "next_atom_beyond_those_A": 3.25, "Voronoi_volume_A3": 15.9, "Bader_charge_e": 0.85}, "top": "A saddle that converged only to 0.19 eV/Å.", "top_over_its_two_ends_eV": {"r²SCAN": [1.55, 1.55]}, "top_over_the_lowest_form_eV": {"r²SCAN": 1.81}}], "lowest_route_along_[-101]": {"hops_in_a_repeat": 6, "repeat_A": {"[-101]": 7.59, "[1-21]": 0.0}, "highest_hop": 2, "migration_barrier_eV": {"r²SCAN": 1.81, "PBEsol": 1.87, "RPBE": 1.3}}, "lowest_route_along_[1-21]": {"hops_in_a_repeat": 6, "repeat_A": {"[-101]": 3.79, "[1-21]": 6.57}, "highest_hop": 2, "migration_barrier_eV": {"r²SCAN": 1.81, "PBEsol": 1.87, "RPBE": 1.3}}}], "result": {"in the perfect crystal": {"carried_in_r²SCAN_by": "Sn in place of Cu, with one Cu vacancy", "activation_energy_eV": {"r²SCAN": 1.68, "PBEsol": 1.78, "RPBE": 1.46}}, "along [-101]": {"carried_in_r²SCAN_by": "Sn in place of Cu, with one Cu vacancy", "activation_energy_eV": {"r²SCAN": 1.66, "PBEsol": 1.74, "RPBE": 1.5}}, "along [1-21]": {"carried_in_r²SCAN_by": "Sn in place of Cu, with one Cu vacancy", "activation_energy_eV": {"r²SCAN": 1.66, "PBEsol": 1.74, "RPBE": 1.5}}, "segregation_energy_eV_negative_if_bound": {"r²SCAN": -0.43, "PBEsol": -0.45, "RPBE": -0.43}, "easiest_top_over_the_lowest_state_in_the_perfect_crystal_eV": {"r²SCAN": 1.23, "PBEsol": 1.29, "RPBE": 1.07}, "easiest_direction_less_the_perfect_crystal_eV": {"r²SCAN": -0.02, "PBEsol": -0.03, "RPBE": 0.04}, "agreement": "In r²SCAN, PBEsol and RPBE the difference is within 0.05 eV of zero.", "with_the_segregation_energy_counted": {"about": "That difference plus the segregation energy is the change in the activation energy of the flux of Sn, while it's dilute and in equilibrium with the perfect crystal. A strongly bound one soon fills its sites, and then gains less.", "easiest_direction_less_the_perfect_crystal_eV": {"r²SCAN": -0.45, "PBEsol": -0.48, "RPBE": -0.38}, "agreement": "The methods agree on the sign. In r²SCAN, PBEsol and RPBE that flux has a lower activation energy along the interface. They span 0.10 eV, or 21% of the largest."}, "log10_rates": {"about": "The common logarithm of (kT/h) exp(−E/kT), per second, with that activation energy as E. The prefactor is assumed, and entropies and correlation are left out, so it may be off by a few powers of ten.", "at_100_C": {"easiest direction": {"r²SCAN": -9.5, "PBEsol": -10.6, "RPBE": -7.4, "spread": 3.2}, "perfect crystal": {"r²SCAN": -9.8, "PBEsol": -11.2, "RPBE": -6.8, "spread": 4.4}}, "at_400_C": {"easiest direction": {"r²SCAN": 0.7, "PBEsol": 0.1, "RPBE": 1.9, "spread": 1.8}, "perfect crystal": {"r²SCAN": 0.6, "PBEsol": -0.2, "RPBE": 2.2, "spread": 2.4}}}}, "structures": {"of": "Sn in place of Cu, with one Cu vacancy, at the interface, relaxed in r²SCAN", "cell_A": [[7.5849, 0.0, 0.0], [-3.7924, 6.5687, 0.0], [0.0, 0.0, 25.8632]], "interface_at_z_A": 12.93, "symbols": "Si Si Si N N N N Si Si Si N N N N Cu Cu Cu Cu Cu Cu Cu Cu Cu Si Si Si N N N N Si Si Si N N N N Si Si Si N N N N Si Si Si N N N N Si Si Si N N N N Si Si Si N N N N Cu Cu Cu Cu Cu Cu Cu Cu Cu Cu Cu Cu Cu Cu Cu Cu Cu Cu Cu Cu Cu Cu Cu Cu Cu Cu Cu Cu Cu Cu Cu Cu Cu Cu Cu Cu Cu Cu Cu Cu Cu Cu Cu Cu Cu Cu Cu Cu Cu Sn", "lowest_form_A": [[0.22, 2.67, 22.4], [1.38, 5.42, 22.4], [-1.58, 5.06, 22.4], [0.01, 4.39, 22.44], [6.22, 1.98, 22.35], [2.78, 4.4, 22.35], [2.4, 0.21, 22.35], [3.6, 3.95, 23.8], [2.38, 1.15, 23.8], [5.42, 1.49, 23.8], [3.8, 2.2, 23.8], [-2.41, 4.61, 23.84], [1.02, 2.18, 23.84], [1.41, 6.37, 23.84], [2.53, 3.04, 25.83], [1.3, 5.21, 25.47], [3.7, 0.68, 25.83], [5.16, 2.87, 25.83], [3.75, 5.14, 25.85], [6.37, 0.77, 25.85], [0.07, 2.86, 25.47], [-1.35, 5.09, 25.47], [1.28, 0.68, 25.85], [0.22, 2.68, 13.64], [1.35, 5.52, 13.67], [-1.65, 5.06, 13.61], [-0.01, 4.42, 13.52], [6.2, 2.05, 13.67], [2.74, 4.54, 13.68], [2.4, 0.22, 13.6], [3.56, 3.98, 15.06], [2.41, 1.19, 15.06], [5.35, 1.58, 15.1], [3.77, 2.26, 14.99], [-2.42, 4.64, 15.12], [1.01, 2.22, 15.11], [1.33, 6.44, 15.16], [0.19, 2.7, 16.56], [1.38, 5.45, 16.57], [-1.59, 5.11, 16.55], [-0.0, 4.42, 16.53], [6.19, 2.0, 16.56], [2.78, 4.44, 16.56], [2.38, 0.26, 16.54], [3.59, 3.94, 18.0], [2.4, 1.19, 18.0], [5.37, 1.54, 18.01], [3.79, 2.22, 17.99], [-2.41, 4.65, 18.01], [1.0, 2.2, 18.01], [1.4, 6.39, 18.03], [0.2, 2.69, 19.47], [1.38, 5.43, 19.48], [-1.58, 5.09, 19.47], [0.0, 4.4, 19.48], [6.2, 1.98, 19.46], [2.79, 4.42, 19.46], [2.39, 0.24, 19.45], [3.6, 3.92, 20.91], [2.41, 1.18, 20.91], [5.38, 1.51, 20.91], [3.8, 2.2, 20.93], [-2.4, 4.63, 20.92], [1.01, 2.19, 20.92], [1.41, 6.36, 20.93], [3.8, 2.17, 1.98], [2.5, 4.38, 1.97], [1.27, 6.53, 1.94], [-1.21, 2.18, 1.96], [-2.51, 4.35, 1.95], [0.01, -0.02, 2.01], [1.27, 2.18, 1.95], [0.01, 4.36, 1.67], [-1.26, 6.5, 1.96], [5.08, 1.41, 4.0], [3.8, 3.61, 4.01], [2.53, 5.79, 4.03], [0.02, 1.42, 4.03], [-1.23, 3.61, 3.97], [-2.51, 5.79, 4.02], [2.54, 1.4, 4.01], [1.26, 3.61, 3.98], [0.02, 5.77, 3.97], [0.02, 2.86, 6.07], [-1.25, 5.03, 6.06], [1.27, 0.66, 6.08], [2.53, 2.85, 6.07], [1.28, 5.04, 6.08], [3.81, 0.65, 6.05], [5.08, 2.86, 6.05], [3.81, 5.04, 6.07], [6.34, 0.66, 6.07], [1.28, 2.1, 8.14], [0.03, 4.28, 8.13], [2.54, -0.11, 8.12], [3.82, 2.11, 8.09], [2.54, 4.29, 8.15], [5.08, -0.08, 8.13], [6.33, 2.09, 8.11], [-2.52, 4.3, 8.12], [0.01, -0.11, 8.14], [2.62, 1.3, 10.12], [0.03, 5.72, 10.17], [5.06, 1.37, 10.21], [3.86, 3.55, 10.21], [2.53, 5.74, 10.25], [-0.03, 1.3, 10.15], [-1.27, 3.56, 10.13], [-2.48, 5.75, 10.27], [6.26, 0.63, 12.25], [5.16, 3.0, 12.24], [3.92, 5.09, 12.25], [1.23, 1.03, 12.21], [3.81, 0.57, 12.22], [1.3, 3.45, 10.83]], "top_of_the_easiest_route_A": [[0.22, 2.67, 22.4], [1.38, 5.42, 22.4], [-1.58, 5.06, 22.4], [0.01, 4.39, 22.44], [6.22, 1.98, 22.35], [2.78, 4.4, 22.35], [2.4, 0.21, 22.35], [3.6, 3.95, 23.8], [2.38, 1.15, 23.8], [5.42, 1.49, 23.8], [3.8, 2.2, 23.8], [-2.41, 4.61, 23.84], [1.02, 2.18, 23.84], [1.41, 6.37, 23.84], [2.53, 3.04, 25.83], [1.3, 5.21, 25.47], [3.7, 0.68, 25.83], [5.16, 2.87, 25.83], [3.75, 5.14, 25.85], [6.37, 0.77, 25.85], [0.07, 2.86, 25.47], [-1.35, 5.09, 25.47], [1.28, 0.68, 25.85], [0.34, 2.61, 13.62], [1.37, 5.43, 13.66], [-1.57, 5.0, 13.63], [0.04, 4.33, 13.54], [6.3, 2.02, 13.62], [2.76, 4.41, 13.66], [2.64, 0.13, 13.69], [3.63, 3.92, 15.08], [2.52, 1.14, 15.09], [5.46, 1.52, 15.05], [3.87, 2.21, 14.99], [-2.38, 4.62, 15.14], [1.09, 2.13, 15.12], [1.47, 6.37, 15.12], [0.26, 2.66, 16.55], [1.44, 5.41, 16.56], [-1.53, 5.07, 16.57], [0.06, 4.37, 16.52], [6.26, 1.96, 16.54], [2.83, 4.39, 16.56], [2.47, 0.22, 16.57], [3.64, 3.91, 18.01], [2.45, 1.17, 18.01], [5.42, 1.51, 17.99], [3.84, 2.2, 17.99], [-2.37, 4.62, 18.02], [1.05, 2.17, 18.02], [1.45, 6.36, 18.01], [0.23, 2.67, 19.47], [1.42, 5.42, 19.47], [-1.55, 5.07, 19.48], [0.03, 4.38, 19.47], [6.24, 1.96, 19.45], [2.82, 4.4, 19.45], [2.42, 0.22, 19.47], [3.61, 3.91, 20.91], [2.42, 1.17, 20.91], [5.4, 1.51, 20.9], [3.81, 2.2, 20.93], [-2.39, 4.62, 20.92], [1.02, 2.19, 20.93], [1.42, 6.36, 20.92], [3.74, 2.19, 1.98], [2.44, 4.42, 1.96], [1.22, 6.56, 1.95], [-1.27, 2.21, 1.98], [-2.56, 4.38, 1.96], [-0.04, 0.0, 2.01], [1.21, 2.21, 1.94], [-0.04, 4.38, 1.67], [-1.31, 6.52, 1.96], [4.97, 1.46, 4.01], [3.69, 3.66, 4.01], [2.43, 5.84, 4.03], [-0.09, 1.47, 4.03], [-1.35, 3.66, 4.0], [-2.62, 5.83, 4.03], [2.42, 1.45, 4.01], [1.14, 3.66, 3.97], [-0.09, 5.82, 3.98], [-0.14, 2.93, 6.08], [-1.4, 5.11, 6.08], [1.1, 0.73, 6.07], [2.37, 2.92, 6.04], [1.11, 5.11, 6.09], [3.65, 0.72, 6.05], [4.92, 2.93, 6.06], [3.64, 5.11, 6.09], [6.17, 0.74, 6.08], [1.07, 2.16, 8.12], [-0.18, 4.36, 8.15], [2.31, 0.02, 8.1], [3.61, 2.21, 8.09], [2.34, 4.35, 8.16], [4.86, 0.02, 8.13], [6.16, 2.2, 8.16], [-2.71, 4.4, 8.14], [-0.23, 0.0, 8.13], [2.36, 1.5, 10.17], [0.88, 3.42, 10.24], [-0.4, 5.81, 10.14], [4.84, 1.52, 10.16], [3.62, 3.63, 10.21], [-1.53, 3.66, 10.19], [-2.82, 6.0, 10.19], [2.43, 3.0, 12.25], [6.81, 1.26, 11.74], [5.09, 2.92, 12.29], [4.07, 5.1, 12.29], [1.46, 0.79, 12.27], [4.04, 0.5, 12.26], [2.11, 5.75, 10.58]]}, "notes_on_the_results": {"doubts": ["For Sn as an interstitial, or on a site beside an interstitial Cu atom, at the interface: its highest hop along [-101] moves 3 atoms at once, by 8.0 Å in all, in a cell only 7.6 Å wide, so its barrier may depend on that width.", "For Sn as an interstitial, or on a site beside an interstitial Cu atom, at the interface: its highest hop along [1-21] moves 3 atoms at once, by 8.0 Å in all, in a cell only 7.6 Å wide, so its barrier may depend on that width."]}, "run_times": ["search for forms and paths on the learned potential PET-MAD, 21 runs (107 to 117 atoms): 2 to 6,841 s each on 8 vCPUs (AMD EPYC, AMD EPYC 9755, Intel Xeon).", "search for forms and paths on the learned potential PET-MAD, 3 runs (115 to 117 atoms): 62 to 5,559 s each on 16 vCPUs (AMD EPYC, AMD EPYC 9755, Intel Xeon).", "r²SCAN relaxations of forms, paths and saddles in the DFT code, 52 runs (107 to 117 atoms): 85 to 2,447 s each on 8 vCPUs (AMD EPYC, AMD EPYC 9755, Intel Xeon, Intel Xeon Platinum 8488C).", "r²SCAN single point, with a search for lower electronic states, in the DFT code, 5 runs (107 to 116 atoms): 610 to 791 s each on 16 vCPUs (AMD EPYC, Intel Xeon, Intel Xeon 6975P-C).", "PBEsol stresses of the perfect crystal, for its lattice, in the DFT code (1 atoms): 4 s on 16 vCPUs (AMD EPYC).", "PBEsol single point, with a search for lower electronic states, in the DFT code, 9 runs (107 to 117 atoms): 21 to 37 s each on one H100.", "RPBE stresses of the perfect crystal, for its lattice, in the DFT code (1 atoms): 5 s on 16 vCPUs (AMD EPYC).", "RPBE single point, with a search for lower electronic states, in the DFT code, 9 runs (107 to 117 atoms): 20 to 31 s each on one H100.", "r²SCAN single point, with a search for lower electronic states, in the DFT code, 13 runs (108 to 117 atoms): 29 to 44 s each on one H100.", "force constants on the learned potential PET-MAD, from which DFT's optimiser starts, 3 runs (117 atoms): 31 to 40 s each on 8 vCPUs (Intel Xeon).", "r²SCAN relaxations of forms, paths and saddles in the DFT code, 3 runs (117 atoms): 22 to 48 s each on one H100.", "r²SCAN single point, with a search for lower electronic states, in the DFT code (116 atoms): 39 s on one H200.", "PBEsol single point, with a search for lower electronic states, in the DFT code (116 atoms): 24 s on one H200.", "RPBE single point, with a search for lower electronic states, in the DFT code (116 atoms): 19 s on one H200."]}